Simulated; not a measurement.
{"material": "P6₃/mmc Hf(0001) on P6₃/mmc MoTe₂(0001)", "family": "metals on semiconductors and insulators", "design": {"substrate": "MoTe2", "film": "Hf", "fit": 1}, "method": "One abrupt interface between two stoichiometric slabs in vacuum, at 0 K, with the film strained to the substrate. Indices are on the axes of each space group's standard setting. Each crystal was relaxed beforehand in r²SCAN+rVV10 in VASP. The learned potential PET-MAD ranked its faces and endings, and with D3 chose the arrangement, and but for magnetic metals and some other magnets set the film's thinning and inner displacements and each slab's far face, which DFT holds as they are. r²SCAN+rVV10 in our DFT code (PAW, 480 eV, dipole correction) relaxed up to 6 Å on each side of the interface, and the same atoms of each slab alone, for up to three pairs of endings. The values are those of the pair with the highest work of separation less the cost of its two cuts, which is the potential's less what the bare slabs gain in DFT. Band edges are those of the unstrained bulk crystals in HSE06, plus any spin–orbit shift from r²SCAN in VASP, lined up by the atoms' potentials in each slab's middle, and followed to the interface along any field there.", "check_against_measurements": {"summary": "The barriers were compared with published measurements on 249 pairs, whatever face was measured and with a pair's two barriers related by its measured gap, and were 0.45 eV off for electrons and 0.53 for holes (root mean square), with the largest misses on wide gaps. Their differences between two substrates under one metal beat predicting none, though for electrons only narrowly without the gaps of over 5 eV, but those between two metals on one substrate didn't: they were 0.44 eV off against 0.38, though 70% of those measured at 0.2 eV or more had the right sign. The works were compared with those of 62 pairs, mostly from liquid drops on ceramics or glass and then raised by 28% (the median by which the solid metals' calculated surface energies exceed their liquids' measured surface tensions), and were 0.76 J/m² too high on average, most of all on nitrides, SiC and diamond, and their differences were worse than predicting none (1.04 against 0.54 J/m²). The dipole is unchecked. Where two metals' barriers were calculated to differ by 0.65 eV or more, the measured difference was typically a third of that, so a ranking of metals is the calculation's, and may not hold in real contacts. The 25 electron barriers that were calculated at 0.6 eV or less, with 1.5 eV or more for holes, were 0.5 eV too low on average. About a fifth of the library was added after this comparison: most of its magnets, ordered alloys and semimetals, every crystal of over 24 atoms, and those with Pr, Nd or a noble gas. Eleven electron barriers with those metals, seven of them Cr's, were then 0.77 eV off, or 0.43 without Cr on BN, which was 2.2 eV too low. Three more were stopped unfinished.", "properties": {"electron barrier": {"bar": "missed, with an error in a change of substrate of 0.63 eV, against a bar of 0.40 and 1.31 for predicting no change", "least_change_taken_as_resolved": "0.65 eV"}, "hole barrier": {"bar": "missed, with an error in a change of substrate of 0.80 eV, against a bar of 0.40 and 1.71 for predicting no change", "least_change_taken_as_resolved": "0.8 eV"}}, "failed": {"a barrier's change between two metals on one substrate": "an error of 0.44 eV, against a bar of 0.40 and 0.38 for predicting no change", "work of separation": "an error in a change of 1.04 J/m², against a bar of 0.45 and 0.54 for predicting no change"}}, "known_limit": "Against measurements of liquid metals on crystals with a gap, this method's works of separation did worse than predicting no change. They are those of ideal, clean faces, and can be many times the measured ones, above all on diamond, SiC and nitrides.", "warnings": ["Nothing tests how far the two crystals would react in time, or whether this interface could be grown. Other faces, endings or oxygen contents can give very different values."], "substrate": {"formula": "MoTe2", "space_group": "P6_3/mmc", "lattice_lengths_A": [3.546, 3.546, 14.239], "face": "(0001)", "cells_in_the_ending": 1, "outer_planes_before_relaxing": "Te, Mo at 1.8 Å", "on_the_relaxed_bare_face": "each element's outermost atom lies at a depth of 0.0 Å for Te and 1.8 Å for Mo", "hse06_gap_eV": 1.21, "r2scan_rvv10_gap_without_spin_orbit_coupling_eV": 0.9, "spin_orbit_coupling_included": true, "bare_ionisation_energy_eV": 5.14, "bare_electron_affinity_eV": 3.93}, "film": {"formula": "Hf", "space_group": "P6_3/mmc", "lattice_lengths_A": [3.183, 3.183, 5.022], "face": "(0001)", "cells_in_the_ending": 1, "outer_planes_before_relaxing": "Hf, Hf at 2.5 Å", "note": "The lattice lengths are the unstrained crystal's, and the bare levels the strained film's.", "bare_work_function_eV": 4.74}, "fit": "4 cells of Hf(0001) on 3 of MoTe₂(0001), with [2-1-10] along [1-100], in 32.7 Å² and 56 atoms; the film is strained by −3.5% and −3.5% in the plane and +1.3% along its normal", "values": {"electron_barrier_eV": 0.5, "hole_barrier_eV": 0.71, "work_of_separation_J_per_m2": 1.52, "shortest_distance_across_A": 2.92, "interface_dipole_eV": 0.31}, "standard_errors": {}, "definitions": {"electron_barrier_eV": "The substrate's conduction edge less the Fermi level.", "hole_barrier_eV": "The Fermi level less the substrate's valence edge.", "work_of_separation_J_per_m2": "The energy to part the interface into two relaxed slabs, with the film still strained.", "shortest_distance_across_A": "The shortest distance between an atom of the substrate and one of the film.", "interface_dipole_eV": "How far joining raises the film's levels against the substrate's, from where a common vacuum level puts them."}, "search": ["the learned potential PET-MAD, with D3's dispersion, relaxed 32 placings, and has a work of separation of 1.84 J/m² for this one", "MoTe₂ ends, before relaxing and in one cell of its face, in Te, Mo at 1.8 Å", "Hf ends, before relaxing and in one cell of its face, in Hf, Hf at 2.5 Å"], "other_endings": [], "bonding": "shortest distance across 2.92 Å (Hf–Te, the film's atom first); contacts within 1.17 times their covalent radii and 0.7 Å of both atoms' shortest: Hf–Te 21.4 per nm² at 2.92–3.08 Å", "structure": {"cell_A": [[0.0, 6.142, 0.0], [-5.319, -3.071, 0.0], [0.0, 0.0, 51.2]], "symbols": "Te Mo Te Te Mo Te Te Mo Te Te Mo Te Te Mo Te Te Mo Te Te Mo Te Te Mo Te Te Mo Te Te Mo Te Te Mo Te Te Mo Te Hf Hf Hf Hf Hf Hf Hf Hf Hf Hf Hf Hf Hf Hf Hf Hf Hf Hf Hf Hf", "substrate_atoms": 36, "positions_from_the_learned_potential_A": [[-1.78, 1.02, 6.8], [-3.55, 2.05, 8.59], [-1.78, 1.02, 10.39], [-3.55, 2.05, 13.86], [-1.77, 1.02, 15.66], [-3.55, 2.05, 17.45], [-1.77, 1.02, 20.98], [-3.55, 2.05, 22.78], [-1.77, 1.02, 24.57], [-3.53, 2.04, 27.97], [-1.76, 1.26, 29.83], [-3.53, 2.05, 31.77], [-3.55, -2.05, 6.8], [-0.01, 2.05, 8.59], [-3.55, -2.05, 10.39], [0.0, 2.05, 13.86], [-3.55, -2.05, 15.66], [0.0, 2.05, 17.45], [-3.55, -2.05, 20.98], [0.0, 2.05, 22.78], [-3.55, -2.05, 24.57], [-5.3, -1.02, 27.96], [-3.74, 3.97, 29.82], [-5.3, -1.02, 31.76], [-0.0, 4.09, 6.8], [-1.78, -1.02, 8.59], [-0.01, 4.09, 10.39], [-1.77, 5.12, 13.86], [0.0, 4.09, 15.66], [-1.77, 5.12, 17.45], [0.0, 4.09, 20.98], [-1.77, 5.12, 22.78], [0.0, 4.09, 24.57], [-1.76, 5.12, 28.21], [-5.1, 0.91, 29.83], [-1.76, 5.12, 31.36], [-4.42, 0.49, 44.4], [-5.3, 2.04, 41.93], [-4.41, 0.51, 39.34], [-5.29, 2.05, 36.77], [-4.44, 0.5, 34.23], [-4.42, 3.56, 44.4], [-5.3, -1.03, 41.93], [-4.41, 3.58, 39.34], [-5.3, -1.02, 36.77], [-4.4, 3.59, 34.23], [-1.76, 2.03, 44.4], [-2.64, 3.57, 41.93], [-1.75, 2.05, 39.34], [-2.65, 3.57, 36.77], [-1.75, 2.02, 34.23], [-1.76, 5.1, 44.4], [-2.64, 0.5, 41.93], [-1.75, 5.12, 39.34], [-2.65, 0.52, 36.77], [-1.75, 5.1, 34.27]], "relaxed_positions_A": [[-1.78, 1.02, 6.8], [-3.55, 2.05, 8.59], [-1.78, 1.02, 10.39], [-3.55, 2.05, 13.86], [-1.77, 1.02, 15.66], [-3.55, 2.05, 17.45], [-1.77, 1.02, 20.98], [-3.55, 2.05, 22.78], [-1.77, 1.02, 24.57], [-3.53, 2.05, 27.97], [-1.76, 1.25, 29.84], [-3.54, 2.05, 31.8], [-3.55, -2.05, 6.8], [-0.01, 2.05, 8.59], [-3.55, -2.05, 10.39], [0.0, 2.05, 13.86], [-3.55, -2.05, 15.66], [0.0, 2.05, 17.45], [-3.55, -2.05, 20.98], [0.0, 2.05, 22.78], [-3.55, -2.05, 24.57], [-5.31, -1.02, 27.97], [-3.73, 3.98, 29.84], [-5.31, -1.02, 31.8], [-0.0, 4.09, 6.8], [-1.78, -1.02, 8.59], [-0.01, 4.09, 10.39], [-1.77, 5.12, 13.86], [0.0, 4.09, 15.66], [-1.77, 5.12, 17.45], [0.0, 4.09, 20.98], [-1.77, 5.12, 22.78], [0.0, 4.09, 24.57], [-1.76, 5.12, 28.21], [-5.11, 0.91, 29.84], [-1.76, 5.12, 31.37], [-4.43, 0.49, 44.47], [-5.31, 2.03, 42.0], [-4.42, 0.5, 39.41], [-5.29, 2.05, 36.79], [-4.43, 0.49, 34.3], [-4.43, 3.56, 44.47], [-5.31, -1.04, 42.0], [-4.42, 3.58, 39.41], [-5.31, -1.04, 36.82], [-4.41, 3.6, 34.3], [-1.77, 2.02, 44.47], [-2.65, 3.57, 42.0], [-1.76, 2.04, 39.41], [-2.65, 3.55, 36.8], [-1.73, 2.03, 34.3], [-1.77, 5.09, 44.47], [-2.65, 0.5, 42.0], [-1.76, 5.11, 39.41], [-2.66, 0.51, 36.79], [-1.76, 5.11, 34.29]], "largest_force_eV_per_A": 0.022}, "run_times": ["structure search with the learned potential PET-MAD and D3 (56 atoms): 88 s on 16 vCPUs (AMD EPYC).", "r²SCAN+rVV10 potentials and edges of a bulk crystal in our DFT code (6 atoms): 4 s on 16 vCPUs (AMD EPYC).", "HSE06 band edges of a bulk crystal in our DFT code (6 atoms): 31 s on 16 vCPUs (Intel Xeon).", "r²SCAN+rVV10 relaxation of a slab in our DFT code, 3 runs (20 to 56 atoms): 25 to 205 s each on 16 vCPUs (AMD EPYC).", "r²SCAN+rVV10 single point of a slab in our DFT code, 3 runs (20 to 56 atoms): 44 to 187 s each on 16 vCPUs (AMD EPYC)."]}